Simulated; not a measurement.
{"formula": "FrNO2", "space_group": "P3_121", "property": "Bader charges", "method": {"name": "r²SCAN, with Bader's analysis of the density", "program": "our DFT code", "known_error": "In our tests on over 100 crystals, our DFT code's and VASP's mean charges of an element differed by 0.01 e in the median, and by about 0.3 e at most, in perchlorates, where our DFT code's match a calculation with all the electrons."}, "notes": ["A Bader charge is not an oxidation state: in a salt it's usually smaller, and in an alloy it also counts how the atoms share the space.", "Our own script averages the atoms' charges, and gives any maximum of the density on a bond between two like atoms of a non-metal or metalloid to those atoms.", "The values leave out spin–orbit coupling.", "The remaining notes are on the crystal's structure and ground state.", "Nearly all the compounds of Fr from which the hull is built are copies of like elements' compounds, so a missing competing phase is likelier than usual.", "The gap in r²SCAN is typically 20 to 30% too narrow, by our tests."], "structure": {"cell": {"a": 6.068, "c": 8.049}, "sites": [["Fr", "3a", 0.3049, 0, "1/3"], ["N", "3b", 0.319, 0, "5/6"], ["O", "6c", 0.1069, 0.4836, 0.0549]], "relaxed_in": "r²SCAN", "starting_structure": "a guess, made by putting other elements into another crystal's structure, with its cell estimated from like compounds, by learned potentials and a fit to DFT's volumes"}, "values": {"mean_charges_e": {"Fr": 0.91, "N": 0.45, "O": -0.68}, "mean_basin_volumes_Å3": {"Fr": 40.3, "N": 12.4, "O": 16.5}}, "ground_state": {"method": "r²SCAN", "program": "our DFT code", "energy_above_hull_meV_per_atom": 0, "magnetic_order": "none"}, "run_times": {"this_property": ["Our DFT code, r²SCAN single point with Bader charges (12 atoms, 144 k-points): 33 s on 4 vCPUs (Intel Xeon)."]}}